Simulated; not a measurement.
{"reaction": "GaF3 + PH3 → Ga(PH2)F2 + HF", "what": "Protolysis in the gas: the PH2 of PH3 takes the place of F on Ga, and that leaves with its H.", "about": "One reaction of two uncharged molecules in the gas. The first is a precursor for atomic layer or chemical vapour deposition, a fragment of one or the product of its earlier exchanges, and the other a co-reactant, etchant, by-product or radical that it may meet. Such reactions run where doses overlap, and are only analogues of those on a surface. The reaction was listed by rule, so the same pair may react faster in another way, and its molecules may never have been made. Each is taken as a monomer, though some, such as BH3 and many of Al's, dimerise. Formulas show which atoms are joined, and no multiple bonds.", "method": {"program": "PySCF 2.15.1, in Gaussian basis sets with density fitting. Elements beyond Kr have scalar-relativistic core potentials, and lighter ones no relativity.", "search": "The learned potential OrbMol-v2 searched each molecule's shapes, conformers and spins. It sought the path from random guesses with the bonds half made, and by drawing the free molecules together, and followed each saddle down on both sides. Isomers of one complex are taken to interconvert freely.", "structures": "The lowest few forms of each molecule and the lowest path's saddles were relaxed in ωB97X-D3(BJ), in def2-TZVP with def2-SVP on C and H. So were that path's intermediates, and the reactants' complex and the deepest one where the potential binds them by over 34 kJ/mol, in one whole spin. That functional also gave the harmonic vibrations (by finite differences), the dipoles, the Mayer bond orders and the Hirshfeld charges, whose free atoms are spherical, spin-restricted Hartree–Fock ones.", "energies": "Single points on those structures in def2-TZVPD, with no counterpoise correction. ωB97M-V is the main method, and each molecule has the spin that is lowest in it. Open shells are unrestricted, and so is a singlet saddle, pair's complex or molecule with a partly filled d shell, where ωB97X-D3(BJ) finds that lower. Those states were tested for stability only in that functional, from which the others start. The d⁰ molecules of Cr, Ru and Os were tested too, unless a doubt says otherwise, but are taken as open shells only where all four functionals prefer that by 8 kJ/mol or more, since exact exchange favours it. Other singlet molecules are restricted and untested. r²SCAN has no exact exchange, and usually puts barriers too low. Spin–orbit coupling is left out, but for the levels of free O, OH and halogen atoms, which are from separate first-order PBE0 runs in our DFT code.", "CCSD(T)": "On restricted Hartree–Fock orbitals with a frozen core, in def2-TZVPP, plus MP2's change on going to def2-QZVPP. It isn't extrapolated to a complete basis. Transition metals' outer s and p shells, and the d shells of Ga to Br and In to I, are correlated in these valence bases with no counterpoise correction, which overbinds their saddles and complexes (by up to 26 kJ/mol, or 39%, in a few tests in MP2).", "thermal_terms": "Ideal gases at 1 bar, of rigid rotors with unscaled harmonic vibrations, each in one conformer. The entropy of modes under about 100 cm⁻¹ is damped by Grimme's formula. All the methods share these terms.", "rates": "Transition-state theory from the free reactants over each saddle, with Eckart's tunnelling. That is in series with their meeting, as hard spheres 5 Å across, and with the products' parting, by detailed balance with such a meeting (or for a single product, with its falling apart at kT/h). They're forward rates, in the limit of high pressure, with any complex in a steady state. An error of 10 kJ/mol changes one eightfold at 300 °C. The shared entropies' error can be tenfold too, and isn't in the spread."}, "known_errors": ["Against measurements on small molecules, ωB97M-V missed three of our five marks. Its reaction enthalpies are off by 7 kJ/mol on average (8%) in 27 cases with no transition metal, which passed, and by 20 (24%) in 14 with one, which missed. Its 16 rates of abstraction are off threefold on average, which passed. Its 12 other rates are off twentyfold, and their changes between like cases by 106%, which missed. The worst are its only two of transition metals: Ti(NMe2)4 with NH3 is ten million times too slow, for no known reason, and Fe(CO)4 with H2, which changes spin, 20,000 times too fast. Its 20 activation energies are off by 7 kJ/mol (42%), which missed. In that order CCSD(T), which lacks that Ti case, is off by 6%, 16%, elevenfold, eightfold and 21%. Four more cases have no calculated rate. Nearly all the rates are of silanes and germanes, and none is of Mo, W, Ru, Rh or Ir, nor of an exchange between centres, a silylation, an addition to an oxo or a transfer of O.", "In 47 random cases with a rate, most of them small, a separate search from other random starts gave one over ten times higher in 1 (2%), by 300,000 times, and over ten times lower in 2.", "DFT refines only the potential's lowest saddle for a stage, unless that fails. "], "molecules": {"GaF3": {"spin": "singlet", "reacting_bonds": ["Ga–F 1.73 Å, order 1.06"], "charges_e": ["Ga +0.83"], "dipole_D": 0.02, "symmetry_number": 6}, "PH3": {"spin": "singlet", "reacting_bonds": ["H–P 1.42 Å, order 0.98"], "dipole_D": 0.72, "symmetry_number": 3}, "Ga(PH2)F2": {"spin": "singlet", "reacting_bonds": ["Ga–P 2.27 Å, order 1.12"], "charges_e": ["Ga +0.60"], "dipole_D": 3.04, "symmetry_number": 1}, "HF": {"spin": "singlet", "reacting_bonds": ["H–F 0.93 Å, order 0.97"], "dipole_D": 1.9, "symmetry_number": 1}}, "reaction_enthalpy_at_298_K_kJ_mol": {"ωB97M-V": 9.5, "PW6B95-D3(BJ)": 6.3, "PBE0-D3(BJ)": -0.3, "r²SCAN-D4": 9.9, "CCSD(T)": 9.9, "range": "10.2 kJ/mol, of values near zero", "signs": "too near zero to tell"}, "of_which_zero_point_kJ_mol": 2.1, "reaction_entropy_at_298_K_J_mol_K": 9.4, "ωB97M-V_reaction_free_energy_at_1_bar_kJ_mol": {"100 °C": 6.1, "200 °C": 5.1, "300 °C": 4.0, "400 °C": 2.7}, "paths": [{"whole_spin": "singlet", "tries": 192, "path": "The lowest found. A lower one may exist.", "stages": [{"saddle_between": "the reactants' complex and the products' complex, by descents in DFT", "imaginary_mode_cm-1": "1088i", "enthalpy_over_the_free_reactants_at_298_K_kJ_mol": {"ωB97M-V": 37.4, "PW6B95-D3(BJ)": 34.2, "PBE0-D3(BJ)": 18.7, "r²SCAN-D4": 14.5, "CCSD(T)": 41.4, "range": "26.9 kJ/mol, 92% of their mean size", "signs": "agree"}, "of_which_zero_point_kJ_mol": 0.4, "entropy_at_298_K_J_mol_K": -143.6, "parting": ["Ga–F 1.97 Å, order 0.51", "H–P 1.66 Å, order 0.56"], "forming": ["Ga–P 2.33 Å, order 0.83", "H–F 1.22 Å, order 0.38"], "charge_on_the_first_reactants_atoms_e": -0.25, "structure_Å": "Ga 0.00 0.00 0.00; F -1.24 -0.89 -0.86; F -0.21 1.91 -0.46; F 1.67 -0.43 -0.26; P -0.58 1.03 2.01; H 0.37 1.00 3.04; H -0.48 2.08 0.72; H -1.79 0.66 2.60"}], "lowest_complexes_found": [{"what": "the reactants' complex", "enthalpy_over_the_free_reactants_at_298_K_kJ_mol": {"ωB97M-V": -83.8, "PW6B95-D3(BJ)": -85.1, "PBE0-D3(BJ)": -91.5, "r²SCAN-D4": -93.5, "range": "9.7 kJ/mol, 11% of their mean size", "signs": "agree"}, "entropy_at_298_K_J_mol_K": -132.7, "parting": ["Ga–F 1.76 Å, order 0.96", "H–P 1.41 Å, order 0.96"], "forming": ["Ga–P 2.46 Å, order 0.52", "H–F 3.71 Å, order 0.00"], "charge_on_the_first_reactants_atoms_e": -0.39}]}], "rates": {"°C": [100, 200, 300, 400], "log10_rate_constant_cm3_per_molecule_and_s": {"ωB97M-V": [-18.8, -17.6, -16.8, -16.2], "PW6B95-D3(BJ)": [-18.4, -17.3, -16.5, -15.9], "PBE0-D3(BJ)": [-16.2, -15.6, -15.1, -14.7], "r²SCAN-D4": [-15.6, -15.1, -14.7, -14.4], "CCSD(T)": [-19.4, -18.1, -17.2, -16.5], "range": [3.8, 3.0, 2.5, 2.1]}, "ωB97M-V_log10_chance_per_collision": [-9.4, -8.3, -7.5, -6.9], "ωB97M-V_limited_at_300_°C_by": "a saddle", "ωB97M-V_tunnelling_factor_at_the_highest_saddle": [2.3, 1.7, 1.4, 1.3]}, "run_times": ["search over shapes, conformers and spins, with the learned potential OrbMol-v2, 4 runs (2 to 6 atoms): 12 to 18 s each on 4 vCPUs (AMD EPYC, Intel Xeon).", "ωB97X-D3(BJ) relaxations and vibrations, and single points in four functionals, in PySCF, 3 runs (2 to 4 atoms): 10 to 86 s each on 4 vCPUs (AMD EPYC, Intel Xeon).", "ωB97X-D3(BJ) relaxations and vibrations, and single points in four functionals, in PySCF (6 atoms): 72 s on 8 vCPUs (AMD EPYC).", "search for a reaction's path, with the learned potential OrbMol-v2, 2 runs (8 atoms): 171 to 263 s each on 16 vCPUs (AMD EPYC).", "ωB97X-D3(BJ) saddle search and vibrations, and single points in four functionals, in PySCF (8 atoms): 462 s on 8 vCPUs (Intel Xeon).", "ωB97X-D3(BJ) relaxation of a complex, its vibrations, and single points in four functionals, in PySCF (8 atoms): 192 s on 8 vCPUs (AMD EPYC).", "CCSD(T) in a triple-zeta basis, and MP2 in that and a quadruple-zeta one, in PySCF, 2 runs (6 to 8 atoms): 167 to 581 s each on 8 vCPUs (AMD EPYC).", "CCSD(T) in a triple-zeta basis, and MP2 in that and a quadruple-zeta one, in PySCF, 3 runs (2 to 4 atoms): 4 to 91 s each on 4 vCPUs (AMD EPYC, Intel Xeon)."]}